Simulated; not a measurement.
{"series": "The ideal strength of hcp Ru in tension along [2 -1 -1 0], by pressure", "what_changes": "the hydrostatic pressure", "about": "These values are gathered from the members' own records, and the series may have further members that aren't given here. A pair of members is compared in the methods that have both. The methods disagree on it if two put it in opposite orders, each by more than any stated margin, and it's otherwise too close to tell if one is within that margin. Signs are counted likewise. A percentage is null where the mean size is within the margin. Agreement between methods doesn't show that they're right.", "quantities": [{"quantity": "the peak stress, in GPa", "methods_and_checks": [{"for": ["-2 GPa", "4 GPa", "8 GPa"], "about": "The ideal strength is the first peak of the true stress against the engineering strain, along a path that keeps the cell's periodicity and the symmetry that the load leaves. It is an upper bound for a crystal with no defects, and real ones usually fail far below it. Each functional followed its own path in VASP 6.6.1 (a patched build). Values of this sort haven't been checked against measurements."}, {"for": ["0 GPa"], "about": "The ideal strength is the first peak of the true stress against the engineering strain, along a path that keeps the cell's periodicity and the symmetry that the load leaves. It is an upper bound for a crystal with no defects, and real ones usually fail far below it. Each functional followed its own path in VASP 6.6.1 (a patched build). On the cases calculated so far, the main method missed its check against published measurements, most of them taken from abstracts or at second hand: the limit in tension should be at least the strength of the best whiskers, nanowires and sheets, and was 2.4 times that at the median of 31 axes. But it was over 10% below in 5, mostly fcc metals along [1 1 0], whose measurements are themselves doubtful. Over all, the order was right in 84% of the pairs whose measurements differ by over 30%."}], "members": [{"member": "-2 GPa", "r2SCAN": 30.2, "PBEsol": 31.4, "RPBE": 26.7}, {"member": "0 GPa", "r2SCAN": 30.9, "PBEsol": 32.1, "RPBE": 27.5}, {"member": "4 GPa", "r2SCAN": 32.4, "PBEsol": 33.6, "RPBE": 29.0}, {"member": "8 GPa", "r2SCAN": 33.8, "PBEsol": 35.0, "RPBE": 30.4}], "agreement": {"margin": 0.2, "all methods": {"on_each_member's_sign": {"agree": 4, "disagree": 0}, "on_each_pair's_order": {"agree": 6, "disagree": 0}}, "PBEsol against r2SCAN": {"on_each_member's_sign": {"agree": 4, "disagree": 0}, "on_each_pair's_order": {"agree": 6, "disagree": 0}, "mean_difference": 1.2, "mean_absolute_difference_as_percent_of_the_mean_size": 3.8, "mean_absolute_difference_in_changes_between_members_as_percent_of_their_mean_size": 0.0}, "RPBE against r2SCAN": {"on_each_member's_sign": {"agree": 4, "disagree": 0}, "on_each_pair's_order": {"agree": 6, "disagree": 0}, "mean_difference": -3.42, "mean_absolute_difference_as_percent_of_the_mean_size": 10.8, "mean_absolute_difference_in_changes_between_members_as_percent_of_their_mean_size": 2.4}}}, {"quantity": "the strain at the peak, in per cent", "methods_and_checks": [{"for": ["-2 GPa", "4 GPa", "8 GPa"], "about": "The ideal strength is the first peak of the true stress against the engineering strain, along a path that keeps the cell's periodicity and the symmetry that the load leaves. It is an upper bound for a crystal with no defects, and real ones usually fail far below it. Each functional followed its own path in VASP 6.6.1 (a patched build). Values of this sort haven't been checked against measurements."}, {"for": ["0 GPa"], "about": "The ideal strength is the first peak of the true stress against the engineering strain, along a path that keeps the cell's periodicity and the symmetry that the load leaves. It is an upper bound for a crystal with no defects, and real ones usually fail far below it. Each functional followed its own path in VASP 6.6.1 (a patched build). On the cases calculated so far, the main method missed its check against published measurements, most of them taken from abstracts or at second hand: the limit in tension should be at least the strength of the best whiskers, nanowires and sheets, and was 2.4 times that at the median of 31 axes. But it was over 10% below in 5, mostly fcc metals along [1 1 0], whose measurements are themselves doubtful. Over all, the order was right in 84% of the pairs whose measurements differ by over 30%."}], "members": [{"member": "-2 GPa", "r2SCAN": 12.5, "PBEsol": 12.5, "RPBE": 12.5}, {"member": "0 GPa", "r2SCAN": 12.5, "PBEsol": 12.5, "RPBE": 12.5}, {"member": "4 GPa", "r2SCAN": 12.5, "PBEsol": 12.5, "RPBE": 12.5}, {"member": "8 GPa", "r2SCAN": 12.5, "PBEsol": 12.5, "RPBE": 12.5}], "agreement": {"margin": 2.0, "all methods": {"on_each_member's_sign": {"agree": 4, "disagree": 0}, "on_each_pair's_order": {"agree": 0, "disagree": 0, "too_close_to_tell": 6}}, "PBEsol against r2SCAN": {"on_each_member's_sign": {"agree": 4, "disagree": 0}, "on_each_pair's_order": {"agree": 0, "disagree": 0, "too_close_to_tell": 6}, "mean_difference": 0.0, "mean_absolute_difference_as_percent_of_the_mean_size": 0.0, "mean_absolute_difference_in_changes_between_members_as_percent_of_their_mean_size": null}, "RPBE against r2SCAN": {"on_each_member's_sign": {"agree": 4, "disagree": 0}, "on_each_pair's_order": {"agree": 0, "disagree": 0, "too_close_to_tell": 6}, "mean_difference": 0.0, "mean_absolute_difference_as_percent_of_the_mean_size": 0.0, "mean_absolute_difference_in_changes_between_members_as_percent_of_their_mean_size": null}}}]}